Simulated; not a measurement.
{"reaction": "RhH(PF3)4 + Cl → Rh(PF3)4 + HCl", "what": "Abstraction in the gas: Cl takes H from Rh.", "about": "One reaction of two uncharged molecules in the gas. The first is a precursor for atomic layer or chemical vapour deposition, a fragment of one or the product of its earlier exchanges, and the other a co-reactant, etchant, by-product or radical that it may meet. Such reactions run where doses overlap, and are only analogues of those on a surface. The reaction was listed by rule, so the same pair may react faster in another way, and its molecules may never have been made. Each is taken as a monomer, though some, such as BH3 and many of Al's, dimerise. Formulas show which atoms are joined, and no multiple bonds.", "method": {"program": "PySCF 2.15.1, in Gaussian basis sets with density fitting. Elements beyond Kr have scalar-relativistic core potentials, and lighter ones no relativity.", "search": "The learned potential OrbMol-v2 searched each molecule's shapes, conformers and spins. It sought the path from random guesses with the bonds half made, and by drawing the free molecules together, and followed each saddle down on both sides. Isomers of one complex are taken to interconvert freely.", "structures": "The lowest few forms of each molecule and the lowest path's saddles were relaxed in ωB97X-D3(BJ), in def2-TZVP with def2-SVP on C and H. So were that path's intermediates, and the reactants' complex and the deepest one where the potential binds them by over 34 kJ/mol, in one whole spin. That functional also gave the harmonic vibrations (by finite differences), the dipoles, the Mayer bond orders and the Hirshfeld charges, whose free atoms are spherical, spin-restricted Hartree–Fock ones.", "energies": "Single points on those structures in def2-TZVPD, with no counterpoise correction. ωB97M-V is the main method, and each molecule has the spin that is lowest in it. Open shells are unrestricted, and so is a singlet saddle, pair's complex or molecule with a partly filled d shell, where ωB97X-D3(BJ) finds that lower. Those states were tested for stability only in that functional, from which the others start. The d⁰ molecules of Cr, Ru and Os were tested too, unless a doubt says otherwise, but are taken as open shells only where all four functionals prefer that by 8 kJ/mol or more, since exact exchange favours it. Other singlet molecules are restricted and untested. r²SCAN has no exact exchange, and usually puts barriers too low. Spin–orbit coupling is left out, but for the levels of free O, OH and halogen atoms, which are from separate first-order PBE0 runs in our DFT code.", "thermal_terms": "Ideal gases at 1 bar, of rigid rotors with unscaled harmonic vibrations, each in one conformer. The entropy of modes under about 100 cm⁻¹ is damped by Grimme's formula. All the methods share these terms.", "rates": "Transition-state theory from the free reactants over each saddle, with Eckart's tunnelling. That is in series with their meeting, as hard spheres 5 Å across, and with the products' parting, by detailed balance with such a meeting (or for a single product, with its falling apart at kT/h). They're forward rates, in the limit of high pressure, with any complex in a steady state. An error of 10 kJ/mol changes one eightfold at 300 °C. The shared entropies' error can be tenfold too, and isn't in the spread."}, "known_errors": ["Against measurements on small molecules, ωB97M-V missed three of our five marks. Its reaction enthalpies are off by 7 kJ/mol on average (8%) in 27 cases with no transition metal, which passed, and by 20 (24%) in 14 with one, which missed. Its 16 rates of abstraction are off threefold on average, which passed. Its 12 other rates are off twentyfold, and their changes between like cases by 106%, which missed. The worst are its only two of transition metals: Ti(NMe2)4 with NH3 is ten million times too slow, for no known reason, and Fe(CO)4 with H2, which changes spin, 20,000 times too fast. Its 20 activation energies are off by 7 kJ/mol (42%), which missed. In that order CCSD(T), which lacks that Ti case, is off by 6%, 16%, elevenfold, eightfold and 21%. Four more cases have no calculated rate. Nearly all the rates are of silanes and germanes, and none is of Mo, W, Ru, Rh or Ir, nor of an exchange between centres, a silylation, an addition to an oxo or a transfer of O.", "In 47 random cases with a rate, most of them small, a separate search from other random starts gave one over ten times higher in 1 (2%), by 300,000 times, and over ten times lower in 2.", "DFT refines only the potential's lowest saddle for a stage, unless that fails. "], "molecules": {"RhH(PF3)4": {"spin": "singlet", "reacting_bonds": ["Rh–H 1.59 Å, order 0.77"], "charges_e": ["Rh -0.02"], "dipole_D": 0.47, "symmetry_number": 3}, "Cl": {"spin": "doublet", "dipole_D": 0.0, "symmetry_number": 1}, "Rh(PF3)4": {"spin": "doublet", "charges_e": ["Rh -0.02"], "dipole_D": 0.02, "symmetry_number": 3}, "HCl": {"spin": "singlet", "reacting_bonds": ["Cl–H 1.28 Å, order 0.99"], "charges_e": ["Cl -0.13"], "dipole_D": 1.26, "symmetry_number": 1}}, "reaction_enthalpy_at_298_K_kJ_mol": {"ωB97M-V": -112.7, "PW6B95-D3(BJ)": -119.7, "PBE0-D3(BJ)": -114.1, "r²SCAN-D4": -113.8, "range": "7.0 kJ/mol, 6% of their mean size", "signs": "agree"}, "of_which_zero_point_kJ_mol": -4.8, "reaction_entropy_at_298_K_J_mol_K": 40.7, "ωB97M-V_reaction_free_energy_at_1_bar_kJ_mol": {"100 °C": -127.8, "200 °C": -131.7, "300 °C": -135.5, "400 °C": -139.2}, "paths": [{"whole_spin": "doublet", "tries": 176, "path": "The lowest found. A lower one may exist.", "stages": [{"saddle_between": "the reactants' complex and the products' complex, by descents on the potential, whose saddle is like this one", "imaginary_mode_cm-1": "688i", "enthalpy_over_the_free_reactants_at_298_K_kJ_mol": {"ωB97M-V": -57.1, "PW6B95-D3(BJ)": -71.1, "PBE0-D3(BJ)": -72.0, "r²SCAN-D4": -83.8, "range": "26.7 kJ/mol, 38% of their mean size", "signs": "agree"}, "of_which_zero_point_kJ_mol": -4.2, "entropy_at_298_K_J_mol_K": -108.9, "parting": ["Rh–H 1.64 Å, order 0.60"], "forming": ["Cl–H 1.79 Å, order 0.27"], "other_bonds_between_the_two": ["Rh–Cl 2.86 Å, order 0.41"], "charge_on_the_first_reactants_atoms_e": 0.26, "spin_on_them": 0.67, "structure_Å": "Rh 0.00 0.00 0.00; F 2.02 2.40 0.92; P 1.87 0.84 0.95; F 2.17 0.62 2.46; F 3.24 0.46 0.34; F -2.69 0.68 1.79; P -1.42 1.32 1.14; F -0.89 2.11 2.38; F -2.12 2.51 0.40; F -2.87 -1.28 -0.86; P -1.48 -1.68 -0.28; F -1.12 -2.82 -1.28; F -1.97 -2.53 0.92; F 1.56 1.22 -2.59; P 0.15 0.80 -2.05; F -0.29 -0.09 -3.25; F -0.63 2.10 -2.44; H 1.05 -1.17 -0.45; Cl 1.42 -2.32 0.88"}], "lowest_complexes_found": [{"what": "the reactants' complex", "enthalpy_over_the_free_reactants_at_298_K_kJ_mol": {"ωB97M-V": -120.1, "PW6B95-D3(BJ)": -129.1, "PBE0-D3(BJ)": -122.0, "r²SCAN-D4": -131.6, "range": "11.5 kJ/mol, 9% of their mean size", "signs": "agree"}, "entropy_at_298_K_J_mol_K": -118.6, "parting": ["Rh–H 1.58 Å, order 0.79"], "forming": ["Cl–H 3.34 Å, order 0.00"], "other_bonds_between_the_two": ["Rh–Cl 2.70 Å, order 0.53"], "charge_on_the_first_reactants_atoms_e": 0.34, "spin_on_them": 0.7}]}], "rates": {"°C": [100, 200, 300, 400], "log10_rate_constant_cm3_per_molecule_and_s": {"ωB97M-V": [-9.4, -9.4, -9.3, -9.3], "PW6B95-D3(BJ)": [-9.4, -9.4, -9.3, -9.3], "PBE0-D3(BJ)": [-9.4, -9.4, -9.3, -9.3], "r²SCAN-D4": [-9.4, -9.4, -9.3, -9.3], "range": [0.0, 0.0, 0.0, 0.0]}, "ωB97M-V_log10_chance_per_collision": [0.0, 0.0, 0.0, 0.0], "ωB97M-V_limited_at_300_°C_by": "the reactants' meeting, so this is only a ceiling, and the need to line up can make the real rate far lower", "ωB97M-V_tunnelling_factor_at_the_highest_saddle": [1.0, 1.0, 1.0, 1.0]}, "doubts": ["Some of these results are doubtful; see the notes after them."], "notes_on_the_results": {"doubts": ["Its highest saddle lies below the free reactants in electronic energy, where transition-state theory overstates the rate. No barrier was sought on the way into the complex before it."]}, "run_times": ["search over shapes, conformers and spins, with the learned potential OrbMol-v2, 3 runs (2 to 18 atoms): 10 to 80 s each on 4 vCPUs (AMD EPYC).", "ωB97X-D3(BJ) relaxations and vibrations, and single points in four functionals, in PySCF, 2 runs (17 to 18 atoms): 2,967 to 9,308 s each on 32 vCPUs (AMD EPYC).", "ωB97X-D3(BJ) relaxations and vibrations, and single points in four functionals, in PySCF, 2 runs (1 to 2 atoms): 4 to 8 s each on 4 vCPUs (AMD EPYC).", "search for a reaction's path, with the learned potential OrbMol-v2, 2 runs (19 atoms): 463 to 568 s each on 16 vCPUs (AMD EPYC).", "ωB97X-D3(BJ) saddle search and vibrations, and single points in four functionals, in PySCF (19 atoms): 10,543 s on 32 vCPUs (AMD EPYC).", "ωB97X-D3(BJ) relaxation of a complex, its vibrations, and single points in four functionals, in PySCF (19 atoms): 9,230 s on 32 vCPUs (AMD EPYC)."]}